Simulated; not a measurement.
{"material": "I4/mcm TiSb₂(110) on I4₁/amd ScPO₄(110)", "family": "metals on semiconductors and insulators", "design": {"substrate": "ScPO4", "film": "TiSb2", "fit": 1}, "method": "One abrupt interface between two stoichiometric slabs in vacuum, at 0 K, with the film strained to the substrate. Indices are on the axes of each space group's standard setting. Each crystal was relaxed beforehand in r²SCAN+rVV10 in VASP. The learned potential PET-MAD ranked its faces and endings, and with D3 chose the arrangement, and but for magnetic metals and some other magnets set the film's thinning and inner displacements and each slab's far face, which DFT holds as they are. r²SCAN+rVV10 in our DFT code (PAW, 480 eV, dipole correction) relaxed up to 6 Å on each side of the interface, and the same atoms of each slab alone, for up to three pairs of endings. The values are those of the pair with the highest work of separation less the cost of its two cuts, which is the potential's less what the bare slabs gain in DFT. Band edges are those of the unstrained bulk crystals in HSE06, plus any spin–orbit shift from r²SCAN in VASP, lined up by the atoms' potentials in each slab's middle, and followed to the interface along any field there.", "check_against_measurements": {"summary": "The barriers were compared with published measurements on 249 pairs, whatever face was measured and with a pair's two barriers related by its measured gap, and were 0.45 eV off for electrons and 0.53 for holes (root mean square), with the largest misses on wide gaps. Their differences between two substrates under one metal beat predicting none, though for electrons only narrowly without the gaps of over 5 eV, but those between two metals on one substrate didn't: they were 0.44 eV off against 0.38, though 70% of those measured at 0.2 eV or more had the right sign. The works were compared with those of 62 pairs, mostly from liquid drops on ceramics or glass and then raised by 28% (the median by which the solid metals' calculated surface energies exceed their liquids' measured surface tensions), and were 0.76 J/m² too high on average, most of all on nitrides, SiC and diamond, and their differences were worse than predicting none (1.04 against 0.54 J/m²). The dipole is unchecked. Where two metals' barriers were calculated to differ by 0.65 eV or more, the measured difference was typically a third of that, so a ranking of metals is the calculation's, and may not hold in real contacts. The 25 electron barriers that were calculated at 0.6 eV or less, with 1.5 eV or more for holes, were 0.5 eV too low on average. About a fifth of the library was added after this comparison: most of its magnets, ordered alloys and semimetals, every crystal of over 24 atoms, and those with Pr, Nd or a noble gas. Eleven electron barriers with those metals, seven of them Cr's, were then 0.77 eV off, or 0.43 without Cr on BN, which was 2.2 eV too low. Three more were stopped unfinished.", "properties": {"electron barrier": {"bar": "missed, with an error in a change of substrate of 0.63 eV, against a bar of 0.40 and 1.31 for predicting no change", "least_change_taken_as_resolved": "0.65 eV"}, "hole barrier": {"bar": "missed, with an error in a change of substrate of 0.80 eV, against a bar of 0.40 and 1.71 for predicting no change", "least_change_taken_as_resolved": "0.8 eV"}}, "failed": {"a barrier's change between two metals on one substrate": "an error of 0.44 eV, against a bar of 0.40 and 0.38 for predicting no change", "work of separation": "an error in a change of 1.04 J/m², against a bar of 0.45 and 0.54 for predicting no change"}}, "known_limit": "Against measurements of liquid metals on crystals with a gap, this method's works of separation did worse than predicting no change. They are those of ideal, clean faces, and can be many times the measured ones, above all on diamond, SiC and nitrides.", "warnings": ["Nothing tests how far the two crystals would react in time, or whether this interface could be grown. Other faces, endings or oxygen contents can give very different values."], "substrate": {"formula": "ScPO4", "space_group": "I4_1/amd", "lattice_lengths_A": [6.562, 6.562, 5.797], "face": "(110)", "cells_in_the_ending": 1, "outer_planes_before_relaxing": "O₂, ScP at 0.8 Å, O₂ at 1.7 Å, O₂ at 2.3 Å", "on_the_relaxed_bare_face": "each element's outermost atom lies at a depth of 0.0 Å for O, 0.8 Å for P and 1.0 Å for Sc", "hse06_gap_eV": 6.71, "r2scan_rvv10_gap_without_spin_orbit_coupling_eV": 5.22, "spin_orbit_coupling_included": false, "bare_ionisation_energy_eV": 9.3, "bare_electron_affinity_eV": 2.6}, "film": {"formula": "TiSb2", "space_group": "I4/mcm", "lattice_lengths_A": [6.677, 6.677, 5.785], "face": "(110)", "cells_in_the_ending": 1, "outer_planes_before_relaxing": "Sb, Ti₂ at 0.9 Å, Sb at 1.9 Å", "on_the_relaxed_bare_face": "each element's outermost atom lies at a depth of 0.0 Å for Sb and 1.1 Å for Ti", "note": "The lattice lengths are the unstrained crystal's, and the bare levels the strained film's.", "bare_work_function_eV": 4.85}, "fit": "1 cell of TiSb₂(110) on 1 of ScPO₄(110), with [1-11] along [1-1-1], in 26.9 Å² and 66 atoms; the film is strained by +0.2% and −1.7% in the plane and +0.5% along its normal", "values": {"electron_barrier_eV": 1.91, "hole_barrier_eV": 4.79, "work_of_separation_J_per_m2": 1.01, "shortest_distance_across_A": 2.15, "interface_dipole_eV": 0.34}, "standard_errors": {}, "definitions": {"electron_barrier_eV": "The substrate's conduction edge less the Fermi level.", "hole_barrier_eV": "The Fermi level less the substrate's valence edge.", "work_of_separation_J_per_m2": "The energy to part the interface into two relaxed slabs, with the film still strained.", "shortest_distance_across_A": "The shortest distance between an atom of the substrate and one of the film.", "interface_dipole_eV": "How far joining raises the film's levels against the substrate's, from where a common vacuum level puts them."}, "search": ["the learned potential PET-MAD, with D3's dispersion, relaxed 32 placings of 2 pairs of endings, and has a work of separation of 1.21 J/m² for this one", "ScPO₄ ends, before relaxing and in one cell of its face, in O₂, ScP at 0.8 Å, O₂ at 1.7 Å, O₂ at 2.3 Å", "TiSb₂ ends, before relaxing and in one cell of its face, in Sb, Ti₂ at 0.9 Å, Sb at 1.9 Å"], "other_endings": ["in the same DFT with TiSb₂ ending in Sb₂, Sb at 1.4 Å, Ti₂ at 2.4 Å, which ranks 0.62 J/m² behind: electron barrier 3.06 eV, hole barrier 3.65 eV, dipole −0.63 eV and work of separation 0.41 J/m², with a bare work function of 5.02 eV for TiSb₂ and Sb–O nearest across (its joined cell's furthest atom, of Sb, moved 0.26 Å)"], "bonding": "shortest distance across 2.15 Å (Ti–O, the film's atom first); contacts within 1.17 times their covalent radii and 0.7 Å of both atoms' shortest: Ti–O 7.4 per nm² at 2.15–2.29 Å, Sb–Sc 3.7 per nm² at 3.01 Å", "structure": {"cell_A": [[5.471, 0.0, 0.0], [-2.4, 4.917, 0.0], [0.0, 0.0, 46.08]], "symbols": "O O Sc P O O O O Sc P O O O O Sc P O O O O Sc P O O O O Sc P O O O O Sc P O O O O Sc P O O O O Sc P O O Sb Sb Sb Ti Ti Sb Sb Sb Sb Ti Ti Sb Sb Sb Sb Ti Ti Sb", "substrate_atoms": 48, "positions_from_the_learned_potential_A": [[4.25, 1.14, 7.04], [-1.17, 3.77, 7.03], [0.33, 4.91, 8.06], [4.27, 2.46, 7.83], [2.99, 2.19, 8.71], [0.07, 2.74, 8.73], [1.24, 0.35, 9.45], [1.83, 4.57, 9.46], [1.54, 2.46, 10.24], [5.47, 0.0, 10.29], [-0.18, 1.27, 11.12], [3.25, 3.64, 11.11], [0.52, 3.65, 11.74], [2.55, 1.27, 11.74], [4.27, 2.46, 12.59], [2.74, 0.0, 12.59], [-0.89, 4.54, 13.43], [3.96, 0.38, 13.43], [2.76, 2.84, 14.07], [0.31, 2.08, 14.07], [0.0, 0.0, 14.91], [1.54, 2.46, 14.91], [1.34, 3.73, 15.75], [1.73, 1.19, 15.75], [4.47, 1.19, 16.39], [-1.4, 3.73, 16.39], [2.74, 0.0, 17.23], [-1.2, 2.46, 17.23], [3.05, 2.08, 18.07], [0.03, 2.84, 18.07], [1.23, 0.38, 18.71], [1.85, 4.54, 18.71], [1.54, 2.46, 19.55], [0.0, 0.0, 19.55], [-0.18, 1.26, 20.42], [3.26, 3.65, 20.41], [0.52, 3.65, 21.06], [2.56, 1.27, 21.05], [-1.2, 2.46, 21.84], [2.72, 0.0, 21.88], [-0.92, 4.56, 22.71], [3.94, 0.36, 22.76], [2.78, 2.79, 23.39], [0.3, 2.17, 23.42], [5.44, 0.0, 24.13], [1.56, 2.43, 24.26], [1.57, 3.64, 25.23], [1.6, 1.1, 25.07], [5.04, 0.31, 39.05], [2.48, 1.91, 39.04], [-0.16, 3.57, 37.76], [1.03, 1.1, 36.65], [2.57, 3.56, 36.65], [3.77, 1.1, 35.8], [1.05, 2.81, 34.31], [-1.38, 4.32, 34.32], [3.77, 1.1, 32.88], [2.57, 3.56, 31.94], [1.03, 1.1, 31.94], [-0.16, 3.57, 31.03], [4.98, 0.38, 29.6], [2.58, 1.89, 29.58], [-0.16, 3.58, 28.08], [1.22, 1.13, 27.2], [2.54, 3.78, 27.24], [4.06, 1.56, 26.41]], "relaxed_positions_A": [[4.25, 1.14, 7.04], [-1.17, 3.77, 7.03], [0.33, 4.91, 8.06], [4.27, 2.46, 7.83], [2.99, 2.19, 8.71], [0.07, 2.74, 8.73], [1.24, 0.35, 9.45], [1.83, 4.57, 9.46], [1.54, 2.46, 10.24], [5.47, 0.0, 10.29], [-0.18, 1.27, 11.12], [3.25, 3.64, 11.11], [0.52, 3.65, 11.74], [2.55, 1.27, 11.74], [4.27, 2.46, 12.59], [2.74, 0.0, 12.59], [-0.89, 4.54, 13.43], [3.96, 0.38, 13.43], [2.76, 2.84, 14.07], [0.31, 2.08, 14.07], [0.0, 0.0, 14.91], [1.54, 2.46, 14.91], [1.34, 3.73, 15.75], [1.73, 1.19, 15.75], [4.47, 1.19, 16.39], [-1.4, 3.73, 16.39], [2.74, 0.0, 17.23], [-1.2, 2.46, 17.23], [3.05, 2.08, 18.07], [0.03, 2.84, 18.07], [1.23, 0.38, 18.71], [1.85, 4.54, 18.71], [1.54, 2.46, 19.55], [0.0, 0.0, 19.55], [-0.19, 1.27, 20.4], [3.26, 3.64, 20.39], [0.52, 3.65, 21.02], [2.56, 1.27, 21.02], [-1.2, 2.46, 21.87], [2.72, 0.0, 21.86], [-0.92, 4.56, 22.68], [3.95, 0.36, 22.72], [2.78, 2.78, 23.36], [0.31, 2.17, 23.37], [5.44, -0.0, 24.16], [1.56, 2.43, 24.23], [1.55, 3.63, 25.2], [1.6, 1.1, 25.04], [5.07, 0.31, 39.04], [2.51, 1.9, 39.04], [-0.13, 3.56, 37.76], [1.06, 1.1, 36.65], [2.6, 3.55, 36.65], [3.8, 1.1, 35.8], [1.07, 2.8, 34.31], [-1.36, 4.31, 34.31], [3.79, 1.1, 32.88], [2.59, 3.56, 31.94], [1.06, 1.1, 31.94], [-0.12, 3.59, 31.02], [5.02, 0.39, 29.6], [2.59, 1.87, 29.58], [-0.13, 3.61, 28.06], [1.26, 1.13, 27.17], [2.55, 3.76, 27.25], [4.1, 1.58, 26.35]], "largest_force_eV_per_A": 0.051}, "run_times": ["structure search with the learned potential PET-MAD and D3 (66 atoms): 212 s on 16 vCPUs (AMD EPYC).", "r²SCAN+rVV10 potentials and edges of a bulk crystal in our DFT code (12 atoms): 5 s on 16 vCPUs (AMD EPYC).", "HSE06 band edges of a bulk crystal in our DFT code (12 atoms): 14 s on 16 vCPUs (AMD EPYC).", "r²SCAN+rVV10 relaxation of a slab in our DFT code, 5 runs (18 to 66 atoms): 42 to 292 s each on 16 vCPUs (AMD EPYC, Intel Xeon).", "r²SCAN+rVV10 single point of a slab in our DFT code, 5 runs (18 to 66 atoms): 21 to 143 s each on 16 vCPUs (AMD EPYC)."]}